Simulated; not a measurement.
{"subject": "a clean grain boundary", "material": "RhAl (CsCl type)", "boundary": "Σ19 (116)[1-10] symmetric tilt boundary", "method": "Plane-wave PAW DFT in our DFT code, at 0 K, without vibrations or spin–orbit coupling. The cell is a periodic bicrystal of 100 atoms, with two equivalent boundaries about 12 Å apart. r²SCAN relaxed its atoms (to 0.01 eV/Å, from a shaken start in place of the program's test for saddles) and its third vector, with the other two held at r²SCAN's bulk lattice. The boundary's energy is the bicrystal's excess over the perfect crystal, on the same k-points in the plane. The work of separation is the energy to part one boundary into two faces in the same repeat, so it has no plastic work and no larger reconstruction. The faces are as the cut leaves them, and may keep part of the boundary. They may also be rough, or rebuild within that repeat as they relax. r²SCAN relaxed the faces on a coarser mesh, and their energy is on the bicrystal's. The values in PBEsol and RPBE are single points on r²SCAN's structures, scaled evenly to each method's own bulk volume. The bicrystal's mesh has 60 k-points, a Gaussian smearing of 0.15 eV is extrapolated to none, and the smooth cutoff's middle is 450 eV in r²SCAN, 450 eV in PBEsol and 450 eV in RPBE. The search for lower electronic states was on for these energies.", "search": "Potentials only proposed the structures. 545 trials, many with annealing, varied the grains' slide and the boundary's number of atoms, in repeats of up to 2 coincidence cells, at the crystal's own composition. Most ran on the learned potential NEP89, and the learned potential PET-MAD ranked the best. The first two searches, which were independent, ended on the same energy. r²SCAN relaxed 4 candidates, and this is the lowest that ended soundly, or the simplest within 0.003 J/m² plus 0.7% of it. The cut is the weakest that the potential found in 730 trials, in the boundary's own repeat and a larger one. It tried flat and wavy cuts, and others from annealing which side each atom goes to, on a fitted count of broken bonds.", "lab_check": "Our energies of conducting compounds' boundaries have no lab check, as we found no usable measurement.", "our_tests": "These are of samples from all our crystals. Of 62 boundaries searched again, about three times as long and from other seeds, 4 fell by 3 to 5% in energy and no other by over 1%. In 30, grains 1.7 times as thick changed the energy by 1.3% on average (at most 6.5%), and the excess volume by 0.03 Å (10% of its mean). Relaxing 13 again, with no symmetry and the program's own tolerances and test for saddles, left 12 within 0.5%, while one grain of the other transformed. On six, VASP's r²SCAN was within 3% of our DFT code's in the work of separation, and in the energy within 4%, or 0.003 J/m² for a twin of 0.02.", "doubts": ["Its work of separation is an upper bound, as a larger repeat or a further search may find a weaker cut."], "geometry": {"relation": "The upper grain is the lower one turned by 180° about the boundary's normal.", "disorientation_deg": 26.5, "lower_grain's_directions": {"x": "[1-10]", "y": "[33-1]"}, "r²SCAN_lattice_constants_A": [2.979, 2.979, 2.979], "in_series": ["symmetric tilt about [1-10], at 26.5° (the tilt angle, which is 0° on (001))"]}, "boundary_energy_J_m2": {"r²SCAN": 1.341, "PBEsol": 1.302, "RPBE": 1.125}, "work_of_separation_J_m2": {"r²SCAN": 3.67, "PBEsol": 3.88, "RPBE": 3.05}, "agreement": "The methods agree on the sign of the boundary's energy, and span 16% of r²SCAN's value. The methods agree on the sign of the work of separation, and span 23% of r²SCAN's value.", "r²SCAN_plain_faces": {"about": "r²SCAN relaxed the perfect crystal's slab, 14 Å thick or more and in its smallest repeat, at the flat cut on this plane that the potential found weakest. Where the grains' planes differ, it's the mean of their two slabs. The work to those faces is the work of that cleaving less the boundary's energy.", "work_of_cleaving_the_perfect_crystal_J_m2": 5.35, "work_of_separation_to_those_faces_J_m2": 4.01}, "r²SCAN_form": {"about": "A bond joins unlike atoms within 3.22 Å, so any between like atoms go uncounted. An atom is disturbed if its nearest shells, of twelve or more atoms, lie, as a root mean square, over a tenth of the shortest bond from their places in either grain. A hole's radius is the distance from its middle to the nearest nucleus. Counts are for one boundary.", "excess_volume_A3_per_A2": 0.39, "repeat_in_coincidence_cells": 1, "repeat's_area_A2": 54.7, "the_boundary's_plane_is": "a glide plane", "disturbed_atoms_per_nm2": 36.6, "net_bonds_missing_per_nm2": 7.3, "bonds_cut_in_separation_per_nm2": 36.6, "shortest_distances_A": {"bicrystal": {"Al–Al": 2.64, "Al–Rh": 2.42, "Rh–Rh": 2.72}, "bulk": {"Al–Al": 2.98, "Al–Rh": 2.58, "Rh–Rh": 2.98}}, "roomiest_hole's_radius_A": {"bicrystal": 2.11, "bulk": 1.67}}, "r²SCAN_sites": {"about": "The 12 most disturbed of the boundary's unlike sites, and then the bulk's.", "columns": ["element", "height_over_the_boundary_A", "in_each_repeat", "bonds", "shortest_bond_A", "mean_bond_A", "voronoi_volume_A3", "bader_charge_e"], "rows": [["Rh", 0.68, 2, 7, 2.42, 2.49, 12.8, -2.78], ["Al", 0.64, 2, 7, 2.47, 2.5, 13.1, 2.05], ["Al", 1.03, 2, 8, 2.47, 2.81, 16.6, 1.84], ["Rh", 1.29, 2, 8, 2.47, 2.73, 15.5, -1.64], ["Al", 0.75, 2, 8, 2.58, 2.66, 14.3, 1.98], ["Rh", 0.76, 2, 8, 2.55, 2.63, 13.9, -1.99], ["Al", 1.97, 2, 7, 2.5, 2.56, 13.8, 2.08], ["Rh", 2.02, 2, 7, 2.46, 2.55, 13.6, -2.05], ["Rh", 2.81, 2, 8, 2.5, 2.62, 13.9, -2.14], ["Al", 2.72, 2, 8, 2.51, 2.6, 13.7, 2.09], ["Rh", 2.32, 2, 8, 2.47, 2.61, 13.5, -2.03], ["Al", 2.34, 2, 8, 2.42, 2.59, 13.3, 2.11], ["Rh", "bulk", null, 8, 2.58, 2.58, 13.2, -2.15], ["Al", "bulk", null, 8, 2.58, 2.58, 13.2, 2.15]]}, "r²SCAN_other_forms": [{"repeat_in_coincidence_cells": 2, "boundary_energy_J_m2": 1.568, "excess_volume_A3_per_A2": 0.44}, {"repeat_in_coincidence_cells": 1, "boundary_energy_J_m2": 1.583, "excess_volume_A3_per_A2": 0.42}], "r²SCAN_structure": {"about": "The relaxed bicrystal, in Cartesian Å. One boundary lies at z = 12.47, and the other at about 0.", "cell": [[4.212, 0.0, 0.0], [0.0, 12.983, 0.0], [0.0, 0.0, 24.94]], "atoms": ["Al 3.16 4.62 0.64", "Rh 3.16 11.15 0.68", "Al 1.05 6.80 0.75", "Rh 1.05 0.26 0.76", "Al 3.16 8.71 1.03", "Rh 3.16 2.24 1.29", "Al 1.05 10.74 1.97", "Rh 1.05 4.32 2.02", "Rh 3.16 6.43 2.32", "Al 3.16 12.92 2.34", "Al 1.05 1.92 2.72", "Rh 1.05 8.38 2.81", "Al 3.16 3.92 3.33", "Rh 3.16 10.42 3.38", "Rh 1.05 12.52 3.79", "Al 1.05 6.02 3.80", "Al 3.16 8.05 4.27", "Rh 3.16 1.55 4.31", "Al 1.05 10.07 4.78", "Rh 1.05 3.59 4.81", "Al 3.16 12.13 5.25", "Rh 3.16 5.66 5.25", "Al 1.05 1.21 5.74", "Rh 1.05 7.68 5.78", "Al 3.16 3.25 6.24", "Rh 3.16 9.74 6.24", "Rh 1.05 11.79 6.69", "Al 1.05 5.28 6.73", "Rh 3.16 0.83 7.22", "Al 3.16 7.34 7.22", "Rh 1.05 2.90 7.66", "Al 1.05 9.40 7.69", "Rh 3.16 4.94 8.17", "Al 3.16 11.42 8.20", "Al 1.05 0.47 8.67", "Rh 1.05 6.96 8.68", "Rh 3.16 9.05 9.09", "Al 3.16 2.57 9.14", "Rh 1.05 11.09 9.66", "Al 1.05 4.57 9.75", "Al 3.16 6.56 10.13", "Rh 3.16 0.06 10.15", "Rh 1.05 2.17 10.45", "Al 1.05 8.73 10.50", "Rh 3.16 4.25 11.18", "Al 3.16 10.77 11.44", "Rh 1.05 6.24 11.71", "Al 1.05 12.67 11.72", "Rh 3.16 8.32 11.79", "Al 3.16 1.87 11.83", "Al 1.05 8.37 13.11", "Rh 1.05 1.83 13.15", "Al 3.16 6.18 13.22", "Rh 3.16 12.73 13.23", "Al 1.05 4.28 13.50", "Rh 1.05 10.75 13.76", "Al 3.16 2.24 14.44", "Rh 3.16 8.66 14.49", "Rh 1.05 6.55 14.79", "Al 1.05 0.07 14.81", "Al 3.16 11.07 15.19", "Rh 3.16 4.60 15.28", "Al 1.05 9.06 15.80", "Rh 1.05 2.56 15.85", "Rh 3.16 0.47 16.26", "Al 3.16 6.96 16.27", "Al 1.05 4.93 16.74", "Rh 1.05 11.43 16.78", "Al 3.16 2.91 17.25", "Rh 3.16 9.39 17.28", "Al 1.05 0.85 17.72", "Rh 1.05 7.32 17.72", "Al 3.16 11.78 18.21", "Rh 3.16 5.30 18.25", "Al 1.05 9.74 18.71", "Rh 1.05 3.25 18.71", "Rh 3.16 1.19 19.16", "Al 3.16 7.70 19.20", "Rh 1.05 12.15 19.69", "Al 1.05 5.64 19.69", "Rh 3.16 10.08 20.13", "Al 3.16 3.58 20.16", "Rh 1.05 8.04 20.64", "Al 1.05 1.56 20.67", "Al 3.16 12.51 21.14", "Rh 3.16 6.02 21.15", "Rh 1.05 3.93 21.56", "Al 1.05 10.42 21.61", "Rh 3.16 1.89 22.13", "Al 3.16 8.41 22.22", "Al 1.05 6.43 22.60", "Rh 1.05 12.92 22.62", "Rh 3.16 10.81 22.92", "Al 3.16 4.25 22.97", "Rh 1.05 8.73 23.65", "Al 1.05 2.21 23.91", "Rh 3.16 6.75 24.18", "Al 3.16 0.31 24.19", "Rh 1.05 4.66 24.26", "Al 1.05 11.11 24.30"]}, "run_times": ["search for the boundary's low forms, on the learned potential NEP89 (in LAMMPS) and the learned potential PET-MAD, 2 runs: 563 to 710 s each on 16 vCPUs (AMD EPYC).", "r²SCAN relaxation of the bulk, in our DFT code (2 atoms): 17 s on 16 vCPUs (AMD EPYC).", "r²SCAN relaxation of one form of the boundary, with single points of it and of the perfect crystal, in our DFT code, 3 runs (100 atoms): 188 to 263 s each on 16 vCPUs (AMD EPYC).", "r²SCAN relaxation of one form of the boundary, with single points of it and of the perfect crystal, in our DFT code (204 atoms): 547 s on 32 vCPUs (AMD EPYC).", "r²SCAN single points of the bicrystal and the perfect crystal, in our DFT code, 3 runs (100 to 204 atoms): 277 to 1,663 s each on 32 vCPUs (AMD EPYC, Intel Xeon).", "search for the weakest cut, on the learned potential PET-MAD, 2 runs (100 to 200 atoms): 66 to 71 s each on 16 vCPUs (AMD EPYC, Intel Xeon).", "r²SCAN relaxation and single point of the cleaved cell, in our DFT code, 2 runs (100 atoms): 451 to 636 s each on 32 vCPUs (AMD EPYC, Intel Xeon).", "search for the weakest cut, by annealing on broken bonds and then on the learned potential PET-MAD, 2 runs (100 to 200 atoms): 160 to 197 s each on 16 vCPUs (AMD EPYC, Intel Xeon).", "r²SCAN relaxation and single point of the cleaved cell, in our DFT code, 2 runs (58 to 100 atoms): 31 to 51 s each on one H100.", "PBEsol relaxation of the bulk, in our DFT code (2 atoms): 13 s on 16 vCPUs (AMD EPYC).", "PBEsol single points of the bicrystal and the perfect crystal, in our DFT code (100 atoms): 229 s on 16 vCPUs (AMD EPYC).", "PBEsol single point of the cleaved cell, in our DFT code (100 atoms): 40 s on one H100.", "RPBE relaxation of the bulk, in our DFT code (2 atoms): 14 s on 16 vCPUs (AMD EPYC).", "RPBE single points of the bicrystal and the perfect crystal, in our DFT code (100 atoms): 229 s on 16 vCPUs (AMD EPYC).", "RPBE single point of the cleaved cell, in our DFT code (100 atoms): 33 s on one H100.", "search for the perfect crystal's weakest flat cut, on the learned potential PET-MAD (58 atoms): 29 s on 8 vCPUs (Intel Xeon)."]}